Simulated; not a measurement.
{"material": "Fm-3m VN(100) on Pnnm OsP₂(101)", "family": "metals on semiconductors and insulators", "design": {"substrate": "OsP2", "film": "VN", "fit": 1}, "method": "One abrupt interface between two stoichiometric slabs in vacuum, at 0 K, with the film strained to the substrate. Indices are on the axes of each space group's standard setting. Each crystal was relaxed beforehand in r²SCAN+rVV10 in VASP. The learned potential PET-MAD ranked its faces and endings, and with D3 chose the arrangement, and but for magnetic metals and some other magnets set the film's thinning and inner displacements and each slab's far face, which DFT holds as they are. r²SCAN+rVV10 in our DFT code (PAW, 480 eV, dipole correction) relaxed up to 6 Å on each side of the interface, and the same atoms of each slab alone, for up to three pairs of endings. The values are those of the pair with the highest work of separation less the cost of its two cuts, which is the potential's less what the bare slabs gain in DFT. Band edges are those of the unstrained bulk crystals in HSE06, plus any spin–orbit shift from r²SCAN in VASP, lined up by the atoms' potentials in each slab's middle, and followed to the interface along any field there.", "check_against_measurements": {"summary": "The barriers were compared with published measurements on 249 pairs, whatever face was measured and with a pair's two barriers related by its measured gap, and were 0.45 eV off for electrons and 0.53 for holes (root mean square), with the largest misses on wide gaps. Their differences between two substrates under one metal beat predicting none, though for electrons only narrowly without the gaps of over 5 eV, but those between two metals on one substrate didn't: they were 0.44 eV off against 0.38, though 70% of those measured at 0.2 eV or more had the right sign. The works were compared with those of 62 pairs, mostly from liquid drops on ceramics or glass and then raised by 28% (the median by which the solid metals' calculated surface energies exceed their liquids' measured surface tensions), and were 0.76 J/m² too high on average, most of all on nitrides, SiC and diamond, and their differences were worse than predicting none (1.04 against 0.54 J/m²). The dipole is unchecked. Where two metals' barriers were calculated to differ by 0.65 eV or more, the measured difference was typically a third of that, so a ranking of metals is the calculation's, and may not hold in real contacts. The 25 electron barriers that were calculated at 0.6 eV or less, with 1.5 eV or more for holes, were 0.5 eV too low on average. About a fifth of the library was added after this comparison: most of its magnets, ordered alloys and semimetals, every crystal of over 24 atoms, and those with Pr, Nd or a noble gas. Eleven electron barriers with those metals, seven of them Cr's, were then 0.77 eV off, or 0.43 without Cr on BN, which was 2.2 eV too low. Three more were stopped unfinished.", "properties": {"electron barrier": {"bar": "missed, with an error in a change of substrate of 0.63 eV, against a bar of 0.40 and 1.31 for predicting no change", "least_change_taken_as_resolved": "0.65 eV"}, "hole barrier": {"bar": "missed, with an error in a change of substrate of 0.80 eV, against a bar of 0.40 and 1.71 for predicting no change", "least_change_taken_as_resolved": "0.8 eV"}}, "failed": {"a barrier's change between two metals on one substrate": "an error of 0.44 eV, against a bar of 0.40 and 0.38 for predicting no change", "work of separation": "an error in a change of 1.04 J/m², against a bar of 0.45 and 0.54 for predicting no change"}}, "known_limit": "Against measurements of liquid metals on crystals with a gap, this method's works of separation did worse than predicting no change. They are those of ideal, clean faces, and can be many times the measured ones, above all on diamond, SiC and nitrides.", "warnings": ["VN is taken to have no magnetic order, and so has no spin here, whether or not r²SCAN would give it a moment.", "Nothing tests how far the two crystals would react in time, or whether this interface could be grown. Other faces, endings or oxygen contents can give very different values."], "caution": "Some of these results are doubtful; see the notes after them.", "substrate": {"formula": "OsP2", "space_group": "Pnnm", "lattice_lengths_A": [5.088, 5.895, 2.931], "face": "(101)", "cells_in_the_ending": 1, "outer_planes_before_relaxing": "P₂, Os₂ at 0.4 Å, P₂ at 0.8 Å, P₂ at 2.5 Å", "on_the_relaxed_bare_face": "each element's outermost atom lies at a depth of 0.0 Å for P and 0.4 Å for Os", "hse06_gap_eV": 1.38, "r2scan_rvv10_gap_without_spin_orbit_coupling_eV": 0.92, "spin_orbit_coupling_included": true, "bare_ionisation_energy_eV": 5.61, "bare_electron_affinity_eV": 4.24}, "film": {"formula": "VN", "space_group": "Fm-3m", "lattice_lengths_A": [4.099, 4.099, 4.099], "face": "(100)", "cells_in_the_ending": 1, "outer_planes_before_relaxing": "VN, VN at 2.0 Å", "on_the_relaxed_bare_face": "each element's outermost atom lies at a depth of 0.0 Å for N and 0.3 Å for V", "note": "The lattice lengths are the unstrained crystal's, and the bare levels the strained film's.", "bare_work_function_eV": 3.69}, "fit": "4 cells of VN(100) on 1 of OsP₂(101), with [01-1] along [10-1], in 34.6 Å² and 102 atoms; the film is strained by +1.7% and +1.3% in the plane and −0.6% along its normal", "values": {"electron_barrier_eV": 0.97, "hole_barrier_eV": 0.41, "work_of_separation_J_per_m2": 1.81, "shortest_distance_across_A": 2.43, "interface_dipole_eV": -1.52}, "standard_errors": {}, "definitions": {"electron_barrier_eV": "The substrate's conduction edge less the Fermi level.", "hole_barrier_eV": "The Fermi level less the substrate's valence edge.", "work_of_separation_J_per_m2": "The energy to part the interface into two relaxed slabs, with the film still strained.", "shortest_distance_across_A": "The shortest distance between an atom of the substrate and one of the film.", "interface_dipole_eV": "How far joining raises the film's levels against the substrate's, from where a common vacuum level puts them."}, "search": ["the learned potential PET-MAD, with D3's dispersion, relaxed 32 placings, and has a work of separation of 1.79 J/m² for this one", "OsP₂ ends, before relaxing and in one cell of its face, in P₂, Os₂ at 0.4 Å, P₂ at 0.8 Å, P₂ at 2.5 Å", "VN ends, before relaxing and in one cell of its face, in VN, VN at 2.0 Å"], "other_endings": [], "bonding": "shortest distance across 2.43 Å (V–P, the film's atom first); contacts within 1.17 times their covalent radii and 0.7 Å of both atoms' shortest: V–P 5.8 per nm² at 2.43–2.50 Å, V–Os 8.7 per nm² at 2.94–3.03 Å", "structure": {"cell_A": [[5.872, 0.0, 0.0], [0.0, 5.895, 0.0], [0.0, 0.0, 48.0]], "symbols": "P P Os Os P P P P Os Os P P P P Os Os P P P P Os Os P P P P Os Os P P P P Os Os P P P P Os Os P P P P Os Os P P P P Os Os P P V N V N V N V N V N V N V N V N V N V N V N V N V N V N V N V N V N V N V N V N V N V N V N V N", "substrate_atoms": 54, "positions_from_the_learned_potential_A": [[5.15, 3.72, 7.27], [2.21, 5.13, 7.26], [0.06, 5.83, 7.67], [2.99, 3.02, 7.67], [0.79, 2.2, 7.78], [3.72, 0.76, 7.78], [3.65, 3.69, 9.7], [0.72, 5.15, 9.7], [4.37, 0.01, 10.12], [1.43, 2.94, 10.12], [5.1, 2.2, 10.51], [2.17, 0.75, 10.51], [2.19, 3.7, 12.21], [5.13, 5.15, 12.21], [2.91, 0.0, 12.62], [5.84, 2.95, 12.62], [3.62, 2.2, 13.03], [0.69, 0.75, 13.03], [0.73, 3.7, 14.75], [3.66, 5.15, 14.75], [1.44, 0.0, 15.16], [4.38, 2.95, 15.16], [2.16, 2.2, 15.57], [5.1, 0.75, 15.57], [5.14, 3.7, 17.29], [2.2, 5.15, 17.29], [5.85, 0.0, 17.7], [2.92, 2.95, 17.7], [0.7, 2.2, 18.11], [3.63, 0.75, 18.11], [3.67, 3.7, 19.83], [0.74, 5.15, 19.83], [4.39, 0.0, 20.24], [1.45, 2.95, 20.24], [5.11, 2.2, 20.65], [2.17, 0.75, 20.65], [2.21, 3.7, 22.37], [5.15, 5.15, 22.37], [2.93, 0.0, 22.78], [5.86, 2.95, 22.78], [3.64, 2.2, 23.19], [0.71, 0.75, 23.19], [0.75, 3.69, 24.9], [3.68, 5.15, 24.9], [1.47, 5.89, 25.3], [4.41, 2.95, 25.3], [2.2, 2.2, 25.72], [5.13, 0.75, 25.71], [5.09, 3.7, 27.51], [2.15, 5.13, 27.52], [5.84, 0.01, 27.74], [2.91, 2.92, 27.76], [0.71, 2.21, 28.2], [3.64, 0.73, 28.22], [5.42, 1.51, 40.51], [1.02, 2.99, 40.74], [3.95, 2.98, 38.71], [5.42, 1.51, 38.62], [5.41, 1.51, 36.59], [3.95, 2.98, 36.59], [3.94, 3.16, 34.63], [5.34, 1.52, 34.61], [5.53, 1.52, 32.58], [3.95, 2.95, 32.57], [4.06, 3.16, 30.63], [5.41, 1.57, 30.62], [2.48, 1.51, 40.51], [3.95, 2.99, 40.74], [1.02, 2.98, 38.71], [2.49, 1.51, 38.62], [2.48, 1.51, 36.59], [1.01, 2.98, 36.59], [1.01, 2.85, 34.56], [2.56, 1.52, 34.61], [2.28, 1.52, 32.63], [1.01, 3.06, 32.53], [1.28, 2.9, 30.47], [2.46, 1.48, 30.65], [5.42, 4.46, 40.51], [1.02, 0.04, 40.74], [3.95, 0.04, 38.71], [5.42, 4.46, 38.62], [5.41, 4.46, 36.59], [3.95, 0.04, 36.59], [3.95, 5.77, 34.59], [5.48, 4.46, 34.57], [5.32, 4.51, 32.5], [3.93, 0.11, 32.56], [3.97, 5.89, 30.57], [5.45, 4.47, 30.47], [2.48, 4.46, 40.51], [3.95, 0.04, 40.74], [1.02, 0.04, 38.71], [2.49, 4.46, 38.62], [2.48, 4.46, 36.59], [1.01, 0.04, 36.59], [1.01, 0.2, 34.58], [2.4, 4.47, 34.58], [2.64, 4.46, 32.52], [1.01, 5.87, 32.56], [0.79, 0.1, 30.62], [2.51, 4.48, 30.52]], "relaxed_positions_A": [[5.15, 3.72, 7.27], [2.21, 5.13, 7.26], [0.06, 5.83, 7.67], [2.99, 3.02, 7.67], [0.79, 2.2, 7.78], [3.72, 0.76, 7.78], [3.65, 3.69, 9.7], [0.72, 5.15, 9.7], [4.37, 0.01, 10.12], [1.43, 2.94, 10.12], [5.1, 2.2, 10.51], [2.17, 0.75, 10.51], [2.19, 3.7, 12.21], [5.13, 5.15, 12.21], [2.91, 0.0, 12.62], [5.84, 2.95, 12.62], [3.62, 2.2, 13.03], [0.69, 0.75, 13.03], [0.73, 3.7, 14.75], [3.66, 5.15, 14.75], [1.44, 0.0, 15.16], [4.38, 2.95, 15.16], [2.16, 2.2, 15.57], [5.1, 0.75, 15.57], [5.14, 3.7, 17.29], [2.2, 5.15, 17.29], [5.85, 0.0, 17.7], [2.92, 2.95, 17.7], [0.7, 2.2, 18.11], [3.63, 0.75, 18.11], [3.67, 3.7, 19.83], [0.74, 5.15, 19.83], [4.39, 0.0, 20.24], [1.45, 2.95, 20.24], [5.11, 2.2, 20.65], [2.17, 0.75, 20.65], [2.21, 3.7, 22.37], [5.15, 5.15, 22.37], [2.93, 0.0, 22.78], [5.86, 2.95, 22.78], [3.64, 2.2, 23.19], [0.71, 0.75, 23.19], [0.74, 3.7, 24.91], [3.67, 5.14, 24.91], [1.47, 5.89, 25.32], [4.4, 2.95, 25.32], [2.18, 2.19, 25.73], [5.11, 0.76, 25.72], [5.04, 3.72, 27.53], [2.1, 5.12, 27.53], [5.77, 0.02, 27.8], [2.85, 2.92, 27.82], [0.67, 2.21, 28.18], [3.6, 0.73, 28.19], [5.47, 1.48, 40.46], [1.07, 2.96, 40.69], [4.0, 2.96, 38.66], [5.47, 1.48, 38.57], [5.46, 1.48, 36.55], [3.99, 2.96, 36.55], [4.0, 3.11, 34.56], [5.38, 1.49, 34.57], [5.6, 1.52, 32.56], [4.0, 2.9, 32.5], [4.17, 3.04, 30.55], [5.46, 1.49, 30.6], [2.53, 1.48, 40.46], [4.0, 2.96, 40.69], [1.07, 2.96, 38.66], [2.53, 1.48, 38.57], [2.53, 1.48, 36.55], [1.06, 2.96, 36.55], [1.09, 2.79, 34.55], [2.63, 1.47, 34.58], [2.35, 1.47, 32.6], [1.07, 3.01, 32.49], [1.34, 2.9, 30.42], [2.48, 1.43, 30.62], [5.47, 4.43, 40.46], [1.07, 0.01, 40.69], [4.0, 0.01, 38.66], [5.47, 4.43, 38.57], [5.46, 4.43, 36.55], [3.99, 0.01, 36.55], [3.99, 5.71, 34.52], [5.55, 4.42, 34.54], [5.34, 4.45, 32.49], [3.98, 0.07, 32.52], [4.02, 5.83, 30.53], [5.52, 4.4, 30.44], [2.53, 4.43, 40.46], [4.0, 0.01, 40.69], [1.07, 0.01, 38.66], [2.53, 4.43, 38.57], [2.53, 4.43, 36.55], [1.06, 0.01, 36.55], [1.05, 0.18, 34.52], [2.44, 4.42, 34.55], [2.66, 4.4, 32.52], [1.05, 5.83, 32.51], [0.88, 0.01, 30.57], [2.59, 4.43, 30.45]], "largest_force_eV_per_A": 0.061}, "notes_on_the_results": {"warnings": ["Alone, the slab of OsP₂ has states deep in its gap, as a face that isn't fully reconstructed does. Its bare levels, the dipole and the work may therefore be far from a real surface's, and so may the line-up where the crystals hardly bond."]}, "run_times": ["structure search with the learned potential PET-MAD and D3 (102 atoms): 142 s on 16 vCPUs (Intel Xeon).", "r²SCAN+rVV10 potentials and edges of a bulk crystal in our DFT code (6 atoms): 11 s on 16 vCPUs (AMD EPYC).", "HSE06 band edges of a bulk crystal in our DFT code (6 atoms): 7 s on 16 vCPUs (AMD EPYC).", "r²SCAN+rVV10 relaxation of a slab in our DFT code, 4 runs (48 to 102 atoms): 96 to 577 s each on 16 vCPUs (AMD EPYC, Intel Xeon).", "r²SCAN+rVV10 single point of a slab in our DFT code, 3 runs (48 to 102 atoms): 28 to 191 s each on 16 vCPUs (AMD EPYC, Intel Xeon)."]}